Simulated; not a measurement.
{"formula": "Nb2V3Ge", "space_group": "P6_3/mmc", "property": "plasma frequency and Fermi velocity", "method": {"name": "r²SCAN", "program": "The DFT code and BoltzTraP2 26.3.1", "known_error": "In our tests on 28 metals, its plasma frequencies missed the measured ones by 13% in the median and were mostly too high, most of all in the magnets Fe and FeSn, at 1.7 and 2.6 times the measured."}, "notes": ["BoltzTraP2 interpolated the bands from 4176 irreducible k-points. The sums over the Fermi surface are at 300 K, without spin–orbit coupling. The plasma frequency is Drude's, unscreened. All electrons are taken to have one mean free path λ, which isn't calculated. Correlations that make electrons heavier are left out."], "structure": {"cell": {"a": 4.936, "c": 8.517}, "sites": [["Nb", "4f", "1/3", "2/3", 0.0617], ["V", "6h", 0.8281, 0.6562, 0.25], ["Ge", "2a", 0, 0, 0]], "relaxed_in": "r²SCAN", "starting_structure": "a guess, made by putting other elements into another crystal's structure, and relaxing or resizing it with learned potentials"}, "values": {"plasma_frequency_eV": 3.39, "rms_fermi_velocity_1e5_m_per_s": 2.69, "resistivity_times_mean_free_path_1e-16_ohm_m2": 12.6, "lowest_plasma_frequency_eV": 3.16, "highest_plasma_frequency_eV": 3.81, "resistivity_times_mean_free_path_along_best_axis_1e-16_ohm_m2": 10.1, "resistivity_times_mean_free_path_along_worst_axis_1e-16_ohm_m2": 14.4}, "ground_state": {"method": "r²SCAN", "program": "dft", "energy_above_hull_meV_per_atom": 21, "magnetic_order": "none"}, "notes_on_the_results": {"notes": ["The plasma frequency is 3.16 eV in the ab plane and 3.81 along c, with a root mean square of 3.39. On their own k-mesh, these sums have 0.91 states per eV and atom at the Fermi level.", "The resistivity times λ is 14.4 × 10⁻¹⁶ Ω m² in the ab plane and 10.1 along c, with a harmonic mean of 12.6."]}, "run_times": {"this_property": ["r²SCAN single point with band energies (12 atoms, 320 k-points, bands at 56 k-points): 18 s on 4 vCPUs (AMD EPYC).", "r²SCAN single point with band energies, 13 runs (12 atoms, 320 k-points): from 8 s (bands at 240 k-points) to 37 s (bands at 1,392 k-points) on 16 vCPUs (AMD EPYC), summing to 4.7 min.", "BoltzTraP2, band interpolation and Boltzmann transport, 5 runs (12 atoms, 8 bands): from 4 s (240 irreducible k-points) to 25 s (1,596 irreducible k-points) on 4 vCPUs (AMD EPYC), summing to 46 s.", "BoltzTraP2, band interpolation and Boltzmann transport (12 atoms, 8 bands, 4,176 irreducible k-points): 2.3 min on 32 vCPUs (AMD EPYC).", "Together these used 2.5 vCPU-hours."]}}